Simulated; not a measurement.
{"title": "Diffusion of Ar through TiC, as an interstitial", "series": ["Ar in conducting carbides, between the sites", "Light impurities in TiC, between the sites"], "method": "Plane-wave PAW DFT in VASP 6.6.1, in a neutral periodic cell of the ideal crystal, of fixed size, with no spin–orbit coupling. The supercells have no spin, though PBEsol tested the guest's main structures for a moment. The learned potentials PET-OMat-S 1.0 and PET-MAD-S 1.6 proposed structures and shaped the optimiser's steps, and give none of the values. r²SCAN relaxed them with quicker settings: a coarse 2×2×2 k-mesh, a smearing of 0.2 eV, a cutoff of 400 eV, and softer PAW datasets, some with fewer semicore shells. Those also gave the guest's force constants, by central differences with the host held still. Its final energies are single points at 500 eV, with the recommended or harder datasets, on a 5×5×5 mesh in the coarse mesh's density (Harris's energy), extrapolated from a smearing of 0.1 eV to none. For those each structure was given any symmetry that it had within 0.1 Å, and stretched to those datasets' lattice, which was relaxed at 800 eV. r²SCAN+rVV10, PBEsol and RPBE gave single points at those structures on the coarse mesh, stretched to each one's own lattice (for r²SCAN+rVV10 only to first order, by the pressure), and take r²SCAN's correction for the mesh and its force constants. Each relaxed its own gases and elements.", "search": "Between them the potentials found 70 forms and tried 232 paths. r²SCAN's runs on those that could matter numbered 77 for single points, 4 for relaxations and 3 for searches for saddles. Each new saddle that converged was followed down to its ends. Twenty random cases were searched again, harder and from another seed but with the same potentials. They gave no path that was over 0.02 eV (1%) lower. The guest may push out a host atom that stays near, but the crystal has no other defect. In a real film, grain boundaries are often much faster than the lattice.", "definitions": "A migration barrier is the highest saddle of the lowest path found on which the guest can travel without end in those directions, over its lowest form. Directions are on the conventional cell's three axes. The diffusivity is a lone interstitial's, from harmonic transition-state theory for each hop found, summed over the crystal's network of them. It counts only the guest's own vibrations, and leaves out the host's, tunnelling, recrossing, expansion, melting and changes of phase. The theory fails where a barrier is under a few kT, and an error of 0.1 eV is 0.75 decades at 400 °C. The activation energy and D₀ are those of the tangent to ln D against 1/kT. The permeability is the interstitials' steady flux times a film's thickness, with 1 bar of each named gas on one side and no guest on the other. It assumes a dilute solution, surfaces in equilibrium with the gases, and that no compound of the guest forms, so under a reactive gas it's only a coefficient, to be scaled down to the guest's real activity. A relaxation volume is the defect's swelling of the crystal at a fixed shape: the rise in the cell's pressure times its volume, over the bulk modulus for an even scaling of the perfect crystal. A free crystal's can differ much where the crystal is anisotropic or its atoms shift under pressure, and a small one even in sign. The strain energy is roughly what the even swelling would release, and hasn't been taken off.", "known_errors": "We found no sound measurement for this sort of guest and host, so these values are unchecked. In tests, a still finer mesh moved barriers by up to 0.04 eV (3%) in eight cases, harder datasets at 600 eV by up to 0.01 eV (1%) in six, and a self-consistent density by as much in five. The fine mesh's own correction can be 0.2 eV (about 10%), so the path that the coarse one chose may not be quite the lowest. The cell's size wasn't tested. Relaxation volumes come from the coarse mesh, and were up to 12% off for five interstitials, and probably about 20% for copper's vacancy, though one doubtful test gave 50%. A hop that seemed to lie well under the highest had only one single point, which can miss its top.", "doubts": ["Some of these results are doubtful; see the notes after them."], "host": {"name": "TiC", "structure": "rock salt", "space_group": "Fm-3m (225)", "r²SCAN lattice constants, Å": [4.333, 4.333, 4.333], "r²SCAN bulk modulus, under a uniform stretch with no relaxation, GPa": 262, "supercell": "128 sites, about 12 Å or more from their images", "formation energy, eV per atom": {"r²SCAN": -1.03, "r²SCAN+rVV10": -1.05, "PBEsol": -0.92, "RPBE": -0.87}, "r²SCAN mean Bader charges, e": {"Ti": 1.76, "C": -1.76}}, "traps": "In r²SCAN, the C vacancy binds this guest by 4.03 eV. In r²SCAN, the Ti vacancy binds this guest by 4.66 eV. That vacancy isn't a plain one: when alone a host atom leaves its site, and with the guest a host atom leaves its site. With vacancies in equilibrium, r²SCAN has at most about 10^-23 of the guests as interstitials at 400 °C. So a measured diffusivity would be that much lower, unless the guest moves faster with vacancies, which wasn't calculated. Such traps lower the effective diffusivity, but not the steady permeation by interstitials.", "values": {"migration barrier in all three dimensions, eV": {"static": {"r²SCAN": 5.52, "r²SCAN+rVV10": 5.7, "PBEsol": 5.1, "RPBE": 4.73}, "with zero-point energies": {"r²SCAN": 5.52, "r²SCAN+rVV10": 5.7, "PBEsol": 5.1, "RPBE": 4.73}}, "agreement": "r²SCAN, r²SCAN+rVV10, PBEsol and RPBE put the lowest static barrier from 4.73 to 5.70 eV, a spread of 18% of r²SCAN's value.", "diffusivity": {"log₁₀ D, with D in m²/s": {"100 °C": {"r²SCAN": -80.7, "r²SCAN+rVV10": -83.1, "PBEsol": -75.2, "RPBE": -70.0}, "400 °C": {"r²SCAN": -47.6, "r²SCAN+rVV10": -48.9, "PBEsol": -44.5, "RPBE": -41.6}, "800 °C": {"r²SCAN": -32.3, "r²SCAN+rVV10": -33.1, "PBEsol": -30.3, "RPBE": -28.5}}, "activation energy at 400 °C, eV": {"r²SCAN": 5.49, "r²SCAN+rVV10": 5.67, "PBEsol": 5.09, "RPBE": 4.7}, "log₁₀ D₀ at 400 °C, with D₀ in m²/s": {"r²SCAN": -6.5, "r²SCAN+rVV10": -6.5, "PBEsol": -6.4, "RPBE": -6.4}}, "log₁₀ of the permeability, in atoms m⁻¹ s⁻¹": {"under Ar": {"100 °C": {"r²SCAN": -185.3, "r²SCAN+rVV10": -186.8, "PBEsol": -172.1, "RPBE": -174.4}, "400 °C": {"r²SCAN": -95.3, "r²SCAN+rVV10": -96.1, "PBEsol": -88.0, "RPBE": -89.2}, "800 °C": {"r²SCAN": -53.5, "r²SCAN+rVV10": -54.0, "PBEsol": -48.9, "RPBE": -49.7}}}}, "the lowest form, in r²SCAN": {"form": "The guest is on a site of C, 0.19 Å from its centre. An atom of C (2.5 Å from the guest) lies off the sites, or shares one.", "guest's nearest atoms' distances, Å": {"Ti": [2.35, 2.35, 2.35, 2.54, 2.54, 2.54], "C": [2.46, 2.92, 2.92, 2.92]}, "guest's Bader charge, e": -0.23, "guest's Bader volume, Å³": 13.7, "quanta of the guest's vibrations, meV": [33, 33, 40], "relaxation volume, Å³": 19.6, "strain energy of the fixed cell, eV": 0.24, "atoms around the guest (x y z from it, Å)": "Ti -0.10 -2.35 -0.10; Ti -0.10 0.10 2.35; Ti 2.35 0.10 -0.10; C -1.42 1.42 -1.42; Ti -2.54 0.02 -0.02; Ti -0.02 0.02 -2.54; Ti -0.02 2.54 -0.02; C 2.06 0.10 2.06; C 2.06 -2.06 -0.10; C -0.10 -2.06 2.06; C -0.10 2.27 2.06; C -0.10 -2.06 -2.27; C 2.06 2.27 -0.10; C 2.06 0.10 -2.27; C -2.27 -2.06 -0.10; C -2.27 0.10 2.06; C -2.17 0.28 -2.17; C -2.17 2.17 -0.28; C -0.28 2.17 -2.17"}, "the highest saddle for travel in all three dimensions, in r²SCAN": {"on a hop in which": "the guest moves 2.57 Å", "form": "The guest lies 1.35 Å from the nearest site, which is one of C. Sites with no atom of their own within 0.7 Å: C (1.4 Å from the guest), C (1.7 Å from the guest). An atom of C (2.6 Å from the guest) lies off the sites, or shares one. An atom of C (3.4 Å from the guest) lies off the sites, or shares one.", "guest's nearest atoms' distances, Å": {"Ti": [2.09, 2.13, 2.62], "C": [2.55, 2.6, 2.63, 2.71]}, "guest's Bader charge, e": -0.27, "guest's Bader volume, Å³": 15.0, "quanta of the guest's vibrations across the path, meV": [29, 69], "relaxation volume, Å³": 31.5, "strain energy of the fixed cell, eV": 0.62, "atoms around the guest (x y z from it, Å)": "Ti -1.61 0.15 1.33; Ti 1.45 0.08 -1.56; C 2.03 1.55 -0.01; C -1.24 -2.07 0.98; Ti 0.99 -2.24 0.93; C 1.03 -2.07 -1.26; C 1.16 2.22 -1.03; Ti -1.19 -2.21 -1.23; C -1.23 2.30 1.04; Ti -0.98 2.57 -0.98; Ti 0.83 2.60 1.18; C -2.11 1.49 -2.15; Ti 3.29 0.07 0.88; Ti 0.95 0.12 3.28; C -1.22 0.12 3.22"}, "path": {"about": "These hops can be repeated without end, with any steps between forms that differ by under 0.35 Å, which are taken to have no barrier and aren't listed. Energies here are r²SCAN's with the quicker settings, which can be 0.1 eV or more off, over form A, which is the lowest. A form with no energy wasn't fully relaxed in DFT, and its shape may be a learned potential's.", "forms": {"A": {"energy, eV": 0.0, "form": "The guest is on a site of C, 0.19 Å from its centre. An atom of C (2.5 Å from the guest) lies off the sites, or shares one.", "guest's nearest atoms' distances, Å": {"Ti": [2.35, 2.35, 2.35, 2.54, 2.54, 2.54], "C": [2.46, 2.92, 2.92, 2.92]}}, "B": {"energy, eV": null, "form": "The guest is on a site of C, 0.25 Å from its centre. Site with no atom of its own within 0.7 Å: C (2.9 Å from the guest). An atom of C (2.4 Å from the guest) lies off the sites, or shares one. An atom of C (3.5 Å from the guest) lies off the sites, or shares one.", "guest's nearest atoms' distances, Å": {"Ti": [2.3, 2.32, 2.41, 2.49, 2.54, 2.62], "C": [2.43, 2.87, 2.96, 2.96, 2.98]}}}, "hops": [{"from": "A", "to": "B", "top, eV": null, "note": "No saddle was shown to join these forms. The path is a learned potential's or a straight one, which DFT checked only by single points."}, {"from": "B", "to": "B", "in which": "the guest moves 2.82 Å", "top, eV": 5.49}, {"from": "B", "to": "A", "top, eV": null, "note": "No saddle was shown to join these forms. The path is a learned potential's or a straight one, which DFT checked only by single points."}]}, "notes_on_the_results": {"doubts": ["In the lowest interstitial at least one of the host's atoms has left its own site, which may take a high barrier. The values assume that such an atom stays near, though it may go off altogether and leave the guest with a vacancy.", "The fixed cell holds 0.62 eV of strain with the highest saddle, and in a larger one its energy would probably be lower by half of that or more.", "So high a barrier has many rival paths, and may be too high."]}, "run_times": ["a perfect crystal, relaxed in r²SCAN in VASP, 4 runs (2 atoms): 58 to 251 s each on 32 vCPUs (AMD EPYC).", "a perfect crystal, relaxed in PBEsol in VASP, 3 runs (2 atoms): 49 to 151 s each on 32 vCPUs (AMD EPYC, Intel Xeon).", "a perfect crystal, relaxed in RPBE in VASP, 3 runs (2 atoms): 35 to 138 s each on 32 vCPUs (AMD EPYC, Intel Xeon).", "a perfect crystal, relaxed in r²SCAN+rVV10 in VASP, 3 runs (2 atoms): 68 to 262 s each on 32 vCPUs (AMD EPYC, Intel Xeon).", "a reference gas, relaxed in r²SCAN in VASP, with its vibrations (1 atoms): 55 s on 16 vCPUs (AMD EPYC).", "a reference gas, relaxed in PBEsol in VASP, with its vibrations (1 atoms): 25 s on 16 vCPUs (Intel Xeon).", "a reference gas, relaxed in RPBE in VASP, with its vibrations (1 atoms): 31 s on 16 vCPUs (AMD EPYC).", "a reference gas, relaxed in r²SCAN+rVV10 in VASP, with its vibrations (1 atoms): 80 s on 16 vCPUs (Intel Xeon).", "single points in r²SCAN and r²SCAN+rVV10 in VASP, with Bader charges by critic2, and r²SCAN's levels on the fine mesh, 7 runs (128 to 129 atoms): 2,370 to 9,390 s each on 32 vCPUs (AMD EPYC, Intel Xeon).", "a PBEsol single point in VASP, on the coarse mesh, 7 runs (128 to 129 atoms): 710 to 1,112 s each on 16 vCPUs (AMD EPYC, Intel Xeon).", "a RPBE single point in VASP, on the coarse mesh, 7 runs (128 to 129 atoms): 853 to 1,189 s each on 16 vCPUs (AMD EPYC, Intel Xeon).", "a search for forms and paths with the learned potential PET-OMat-S 1.0, which only proposes structures (129 atoms): 1,580 s on 8 vCPUs (Intel Xeon).", "a search for forms and paths with the learned potential PET-MAD-S 1.6, which only proposes structures (129 atoms): 2,421 s on 8 vCPUs (Intel Xeon).", "the choice of the next runs, with any further paths from the learned potential PET-OMat-S 1.0, 11 runs: 10 to 36 s each on 4 vCPUs (AMD EPYC, Intel Xeon).", "a r²SCAN single point in VASP, to screen a proposed structure, 77 runs (129 atoms): 489 to 1,558 s each on 16 vCPUs (AMD EPYC, Intel Xeon).", "a r²SCAN relaxation in VASP, with the guest's force constants, 4 runs (129 atoms): 2,197 to 3,654 s each on 32 vCPUs (AMD EPYC, Intel Xeon).", "a r²SCAN search for a saddle in VASP, with the guest's force constants and a descent to its ends, 3 runs (129 atoms): 3,556 to 10,864 s each on 32 vCPUs (AMD EPYC).", "PBEsol single points in VASP, with and without spin, 2 runs (129 atoms): 1,649 to 1,969 s each on 16 vCPUs (AMD EPYC, Intel Xeon)."]}